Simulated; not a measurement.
{"property": "local vibrational modes of a defect", "host": "anatase TiO₂", "formula": "TiO2", "defect": "N on a site of O paired with an interstitial H", "symbol": "N_O–H_i", "charge": "0", "space_group_of_the_host": "I4_1/amd", "series": ["Local modes of an interstitial H paired with another defect, in anatase TiO₂", "Local modes of N_O–H_i in anatase TiO₂, by charge", "Local modes of N_O–H_i(0) across hosts"], "method": "Every value is calculated by DFT, and not measured, in the plane-wave PAW program VASP 6.6.1, and is in the meta-GGA r²SCAN unless it's under another method's name. The cell has 72 sites, on the lattice of r²SCAN in our DFT code, with one mean-value k-point, a cutoff of 500 eV and the PAW files H_GW, N_GW_new, O_GW_new and Ti_sv_GW. Each run began with a rough one in PBEsol. The form and spin that it starts from were the lowest at this charge in HSE06, in a search of many sites, shapes and spins in our DFT code, on an earlier build, in which this charge is stable for some Fermi levels. That leaves out states whose carrier spreads into the host's bands. Such a search misses a lower form in about 4% of cases. r²SCAN relaxed that start, and moved each light atom (H#2 and N#1) by ±0.02 Å along three axes. The other force constants began as the perfect supercell's in r²SCAN, with guessed springs for new bonds. Those that a local mode needs were then calculated, by further moves along it, until at least 95% of it lay along calculated moves. That analysis is by our own code. To compare methods, the screened hybrid HSE06 and the GGAs PBEsol and RPBE were each set to relax the defect in that cell, and to move it there along the highest of those modes, up to three (only the highest of a degenerate set), allowing for a small change in their shape. All keep that one lattice. Each method's own would change its values. A stretch's anharmonic levels solve Schrödinger's equation on r²SCAN's curve along that mode alone. That leaves out its coupling to bends, rotation and the neighbours' own motion, which matters most for H between two atoms or in a strong hydrogen bond. There is no dispersion term, spin–orbit coupling, temperature or zero-point expansion of the lattice.", "lab_check": "For modes of H, r²SCAN passed a check against 43 measured lines, mostly stretches, in Si, Ge, III–V and II–VI compounds and oxides. Taking the anharmonic fundamental where one is given, it was 3.3% off on average and 12% at worst, and its changes between defects in one host were 15% off, with the right sign in all 61 that were over 3%. Ten of those stretches have only a harmonic value, which was 5% too high on average. With the same anharmonic shifts, HSE06 was about 4% off (mostly too high), PBEsol 6% (mostly too low) and RPBE 3%. For modes of heavier atoms, r²SCAN passed a check against 45 measured lines in semiconductors, with none in an oxide. It found no mode for one. Its harmonic values of the rest were 2.0% off on average and 9% at worst, and its changes between defects in one host were 8% off, with the right sign in 269 of the 270 that were over 3%. HSE06 was about 2% off, and PBEsol and RPBE 3 to 4% too low. Over both H and heavier atoms, 45 isotope shifts were 4.6% off. Most of the measured lines were read in abstracts, reviews and tables, and no mode in a gap of the host's bands was among them.", "known_error": "In 95 defects in oxides, nitrides and other crystals with wide gaps, a cell of about twice this size changed local modes by 0.5% on average and 2.6% at most, but for one that relaxed otherwise. A 2×2×2 k-mesh changed those of about 120 defects by 0.2% on average and 3% at most. Harder PAW files at 950 eV changed 115 defects' modes by 0.5% on average and 7% at most. Moving every atom changed three defects' by at most 0.2%. A mode near a band's edge can count as local in one cell and not in another, and one can be missed if it's weakly localised, above all in a gap, or if it lies mostly on a displaced neighbour. Under 1,000 cm⁻¹ HSE06's values, which come from its forces, are now and then rough. ", "definitions": "A local mode here lies outside the perfect crystal's phonon bands (over 1% above their top, or in a gap and 2.5% clear of them), and has at least 30% of its kinetic energy on the light atoms and their neighbours. The defect's other atoms may have modes of their own, which are given apart, and only where they were calculated and lie over 2% above the bands. The point group is that of the atoms within about 3 Å of the defect, to 0.05 Å. Modes that it makes degenerate are given as one, at their mean, since the cell's shape and its k-points can split them, and can lower the point group too. Wavenumbers are harmonic unless they're called anharmonic, and are for each element's commonest isotope. Whether a mode shows in infrared absorption or Raman scattering isn't calculated. A light atom's force constants and own wavenumbers are with every other atom held, along its three principal axes, and aren't lines of a spectrum. Its quartiles are those of the wavenumbers among which its kinetic energy along that axis is shared once all atoms move. Inside the host's bands these are rough, since they rest mostly on the perfect crystal's force constants, and are no sharp lines. A small v is a vacancy.", "structure_in_r²SCAN": {"shape": "One N lies 0.33 Å from a 3-fold site of O, with 1 H at 1.03 Å, 3 Ti at 2.00 to 2.05 Å and 2 O at 2.53 Å. One H lies between the sites, with 1 N at 1.03 Å, 4 O at 2.19 to 2.58 Å and 3 Ti at 2.40 to 2.50 Å. Those two atoms are 1.03 Å apart.", "point_group": "Cs", "atoms_Å": {"N#1": "0.000 0.000 0.000", "H#2": "1.023 0.001 0.074", "Ti#3": "-0.363 1.929 0.389", "Ti#4": "-0.361 -1.929 0.393", "Ti#5": "-0.335 -0.002 -2.020", "O#6": "1.576 1.996 0.798"}, "largest_force_left_eV/Å": 0.008}, "electrons_in_r²SCAN": {"net_spin_μB": 0, "least_gap_within_one_spin_at_the_k_point_eV": 2.82, "energies_of_other_net_spins_above_it_unrelaxed_eV": {"2 μB": 2.89}}, "top_of_the_host's_phonon_bands_in_r²SCAN": "886 cm⁻¹, from the force constants of a perfect cell of 162 sites. Those lack the long-range field of the longest longitudinal optical waves, which may lie higher, or in a gap. Without that field a gap among the optical bands can also close, and a mode in it then isn't listed.", "local_modes": [{"r²SCAN_wavenumber_cm⁻¹": 3366, "degeneracy": 1, "lies": "280% above the host's phonon bands", "motion": "It mainly stretches N#1–H#2.", "shares_of_its_kinetic_energy": {"H#2": 0.94, "N#1": 0.06}, "moves_for_a_longest_of_1": {"N#1": "-0.07 0.00 -0.01", "H#2": "1.00 0.00 0.08"}, "changes_of_bonds_with_those_moves": {"N#1–H#2": 1.07}, "direction_of_H#2's_move": "85° from the c axis", "isotopes_in_r²SCAN": [{"change": "D in place of H at H#2", "wavenumber_cm⁻¹": 2454, "shift_cm⁻¹": -911.8, "ratio_of_H's_to_D's": 1.372}, {"change": "¹⁵N in place of ¹⁴N at N#1", "wavenumber_cm⁻¹": 3359, "shift_cm⁻¹": -6.9}], "anharmonic_in_r²SCAN": {"fundamental_cm⁻¹": 3210, "change_from_the_harmonic_%": -4.6, "first_overtone_cm⁻¹": 6258, "fundamental_with_D_cm⁻¹": 2372, "ratio_of_H's_to_D's": 1.353, "change_in_N#1–H#2_in_Å_and_energy_in_eV": ["-0.263 2.565", "-0.131 0.455", "0.000 0.000", "0.131 0.256", "0.263 0.792", "0.394 1.385"]}, "by_method_cm⁻¹": {"r²SCAN": 3366, "HSE06": 3409, "PBEsol": 3225, "RPBE": 3314}, "methods'_range_as_%_of_their_mean": 5.5}, {"r²SCAN_wavenumber_cm⁻¹": 921, "degeneracy": 1, "lies": "4% above the host's phonon bands, but so near them that the longest longitudinal optical waves, which the cell lacks, may reach it", "motion": "H#2 moves across its bond to N#1: a bend, or wag.", "shares_of_its_kinetic_energy": {"H#2": 0.81, "N#1": 0.09}, "moves_for_a_longest_of_1": {"N#1": "0.00 -0.09 0.00", "H#2": "0.00 1.00 0.00"}, "direction_of_H#2's_move": "90° from the c axis", "isotopes_in_r²SCAN": [{"change": "D in place of H at H#2", "no_value": "It then mixes with other modes, or no longer counts as local."}, {"change": "¹⁵N in place of ¹⁴N at N#1", "wavenumber_cm⁻¹": 918, "shift_cm⁻¹": -2.5}], "by_method_cm⁻¹": {"r²SCAN": 921, "HSE06": 943, "PBEsol": 859, "RPBE": 898}, "methods'_range_as_%_of_their_mean": 9.2}], "light_atoms_in_r²SCAN": [{"atom": "H#2", "neighbours_Å": {"N#1": 1.026}, "nearest_N_O_or_F_that_it_faces": "O#6, at 2.19 Å from it and 2.67 Å from N#1, with an angle of 106° at the H", "principal_axes": [{"axis": "-1.00 0.00 -0.09", "force_constant_eV/Å²": 39.4, "own_wavenumber_cm⁻¹": 3261, "quartiles_cm⁻¹": [3370, 3370, 3370]}, {"axis": "0.00 -1.00 0.00", "force_constant_eV/Å²": 2.94, "own_wavenumber_cm⁻¹": 891, "quartiles_cm⁻¹": [920, 920, 920]}, {"axis": "-0.09 0.00 1.00", "force_constant_eV/Å²": 1.66, "own_wavenumber_cm⁻¹": 670, "quartiles_cm⁻¹": [690, 690, 690]}], "harmonic_zero_point_energy_saved_by_D_meV": 85}, {"atom": "N#1", "neighbours_Å": {"H#2": 1.026, "Ti#3": 2.001, "Ti#4": 2.002, "Ti#5": 2.048}, "principal_axes": [{"axis": "-0.99 0.00 -0.14", "force_constant_eV/Å²": 42.5, "own_wavenumber_cm⁻¹": 908, "quartiles_cm⁻¹": [250, 350, 490]}, {"axis": "0.00 -1.00 0.00", "force_constant_eV/Å²": 24.0, "own_wavenumber_cm⁻¹": 683, "quartiles_cm⁻¹": [580, 640, 800]}, {"axis": "-0.14 0.00 0.99", "force_constant_eV/Å²": 12.2, "own_wavenumber_cm⁻¹": 487, "quartiles_cm⁻¹": [350, 460, 540]}]}], "bonds_by_method_Å": {"H#2···O#6": {"r²SCAN": 2.193, "HSE06": 2.184, "PBEsol": 2.181, "RPBE": 2.214}, "N#1–H#2": {"r²SCAN": 1.026, "HSE06": 1.024, "PBEsol": 1.04, "RPBE": 1.03}}, "host_crystal": {"primitive_cell_Å": ["-3.7775 0.0000 0.0000", "0.0000 -3.7775 0.0000", "1.8888 1.8888 4.7904"], "supercell_matrices": {"72 sites": [[-1, -1, -2], [-2, 2, 0], [3, 1, 1]]}}, "run_times": ["r²SCAN relaxation, force constants and local modes, in VASP, in the small cell (73 atoms): 2,582 s on 16 vCPUs (AMD EPYC).", "HSE06 relaxation and displacements, in VASP, in the small cell (73 atoms): 2,519 s on 32 vCPUs (AMD EPYC).", "PBEsol relaxation and displacements, in VASP, in the small cell (73 atoms): 786 s on 16 vCPUs (AMD EPYC).", "RPBE relaxation and displacements, in VASP, in the small cell (73 atoms): 710 s on 16 vCPUs (AMD EPYC).", "r²SCAN single point at another spin, in VASP, in the small cell (73 atoms): 206 s on 16 vCPUs (AMD EPYC)."]}